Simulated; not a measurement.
{"film": "amorphous In–Ga–Mg oxide (In:Ga:Mg = 1:1:1)", "defect": "one H in an oxygen vacancy", "series": "Single H atoms in oxygen vacancies in amorphous In–Ga–Mg oxide (In:Ga:Mg = 1:1:1), from site to site", "method": "Plane-wave PAW DFT in our DFT code, at the one k-point (¼, ¼, ¼) and at the film's own fixed lattice. r²SCAN found the structures, with the middle of a smooth cutoff at 330 eV in the searches and then at 540 eV. HSE06, DD-PBE0 and HISS are single points at those structures, at 510 eV. DD-PBE0 has 1/ε∞ = 0.3 of exact exchange, by the film's calculated ε∞, and HISS is a double range-separated hybrid. An even number of electrons was relaxed without spin, and then tested for a lower magnetic state in r²SCAN, but in the hybrids only at saddles with a narrow gap. \"HSE06, relaxed\" is no single point, but has each structure converged again in HSE06. At each charge DFT relaxed starting structures about the site, and for a full shell that stayed there a learned potential proposed more. The lowest form at the site was taken, which needn't be the lowest in the cell. Where hops were searched, it then settled, step by step, into any lower minimum that it reaches with its electrons kept, either over less than 0.2 eV or, if that minimum is no hop away, by a way no higher than its lowest hop. Values are for the settled form unless they say otherwise. Only forms with the H on metal were searched, and a hydroxyl beside trapped electrons may lie lower, as one did by 1.1 eV in r²SCAN in a cell of amorphous SnO₂. Further electrons count as the defect's if a metal within 4.2 Å of the H has a good share of them, so their trap may be a new bond beside it. Some starts at −1 moved metals, an O or the H by 1 to 3 Å to make room for one, and how fast such a form arises is unknown. The learned potential followed up only the first round of those starts, and only where that gave a new or lower form. A hop moves an O or H by over 1.5 Å to another site, or changes what an H is bonded to. It keeps any trapped electrons at every minimum and saddle on its way, and in r²SCAN has a barrier back of at least 0.15 eV. Its barrier is r²SCAN's highest saddle over the start, with no zero-point energy or correction for images. Where it has several, those within 0.1 eV of that one were tested too, and some lower ones, as where its prefactor is large. Its rate adds the waiting time over any of them that lengthens the wait by a quarter or more in some method. An untested one may still be the slowest. A rate is along that one way, and counts no time in any minimum but the start. A hop's end may fall further. A single hop may be undone, so these aren't the activation energies of diffusion. Climbing-image nudged elastic bands (NEBs) ran towards the likeliest neighbouring minima. A saddle was sought at each hump, and any that converged was relaxed down both sides, until saddles, or NEBs with no hump, joined the two ends, or a few rounds had run. The lowest hops found are given, with each sort of end in turn. Rates are from harmonic transition-state theory with quantum modes and no thermal expansion, times Skodje and Truhlar's tunnelling factor for a parabolic barrier. A prefactor is one saddle's rate divided by exp(−barrier/kT), so it includes the zero-point energy, which the barrier leaves out. Every method's rate has r²SCAN's prefactor, in which any other mode within 15 cm⁻¹ of zero counts as 15. The modes are the whole cell's, at the lower cutoff. Structures and charges are r²SCAN's. A metal counts as bonded to O and to H within 2.65 and 2.45 Å for In, 2.35 and 2.2 Å for Ga and 2.65 and 2.45 Å for Mg. A bond to O is broken or made if it passes that by 0.15 Å on both sides. Coordinates are in Å from the O, the vacant site, the H or the middle of two H.", "film's_making": "The film is modelled by 6 cubic and periodic cells of 154 atoms, with no surface and no hydrogen of their own. They're fully oxidised (In at +3, Ga at +3, Mg at +2), so no cation dopes them, and they have no carriers. A learned potential cooled each from a melt, at 30 K/ps from 1,900 to 700 K, at no pressure. Its cations began mixed at random, and cells so small can't show whether they would separate. r²SCAN relaxed the cells to zero pressure, though a cube keeps a shear stress, mostly of 1 to 2 GPa, and aged them: it put a vacancy (neutral, and +2) or a proton at each O, or a hydride beside each metal atom, relaxed, undid that and relaxed again, and kept forms that were over 0.04 eV lower with no O–O or metal–metal bond. A wider search can still find lower ones. A sputtered or ALD film isn't made so, and its structure may differ.", "known_errors": "A random sample of defects was repeated, across some tens of amorphous oxides of In or Sn with various other cations. At the same structures, 55 r²SCAN barriers differed in VASP by 0.04 eV (root mean square; 5% of their mean). Against the RPA at the same structures, 227 barriers differed by 14% of their mean in r²SCAN, 8% in HSE06, 7% in DD-PBE0 and 18% in HISS (root mean squares). On average r²SCAN's were 7% lower, and HISS's 7% higher. The following tests are of the same methods in amorphous In–Ga–Zn oxides, and not in this film. At 34 sites r²SCAN's search was repeated with twice the effort and another seed. Of their 50 lowest barriers, 37 stayed within 0.05 eV. The rest moved by a median of 24%, and three several-fold, mostly as the defect began in another form. At the full cutoff and with opposite finite differences, 12 hops' r²SCAN prefactors moved by 0.08 of a decade (root mean square; 20%), but the harmonic approximation itself wasn't tested. Converged again in cells eight times as large, in r²SCAN at the lower cutoff, 61 barriers moved by 0.10 eV (root mean square; 12% of their mean), and most where the defect rearranges the film widely. Nine more had saddles whose filled level lay over r²SCAN's conduction edge or within 0.3 eV of it, and at least four of those ionised. Even with their electrons kept at the defect, the nine fell by 25% on average (17% in HSE06 at those structures), and two by over 75%.", "lab_check": "Nothing that this method gives for defects in this film has been checked against measurements. Against six measured amorphous oxides with Sn or Mg, HSE06's gaps were on average 31% too narrow, and HISS's and DD-PBE0's 12 and 15% off (root mean squares). What follows is of the same method in oxides of In, Ga and Zn alone. We found no measured barrier or rate that is known to be this defect's, so these values are unchecked. Models of films' anneals and transistors' drift that were built on like calculations have missed their tests against measurements.", "cell": {"atoms": "In22 Ga22 Mg22 O88", "side_Å": 12.51, "film's_density_g/cm³": 5.2}, "site": "cell 5, site 130 (In2GaMg), an O that was chosen at random, apart from its cell's others", "charges": [{"charge": "+1", "start": {"vacant_O_site_in_the_perfect_film": {"its_metals_(and_how_many_O_each_has)": "Mg at 2.03 Å (6 O), In at 2.07 Å (5 O), Ga at 2.09 Å (5 O), In at 2.19 Å (6 O)", "Bader_charge_e": -1.39, "electron's_potential_energy_over_the_mean_at_O_eV": 0.24}, "hydrogen_is": "H on metal", "hydrogen": [{"nearest_O_Å": 2.423, "its_metals": "In at 1.82 Å (4 O), Mg at 2.04 Å (5 O), In at 2.45 Å (5 O)", "Bader_charge_e": -0.54}]}, "search": "51 relaxations at neighbouring places, 30 NEBs and 35 saddles", "hops": [{"hop": "from H on metal to a hydroxyl", "saddles_on_the_way": 2, "H_moves_Å": [2.35], "film's_change": {"furthest_move": "Mg by 0.95 Å", "move_over_0.5_Å": "1 Mg and 2 O", "bonds_broken": "2 Mg–O", "bonds_made": "3 Mg–O"}, "saddle": {"its_unstable_mode_moves_most": "H", "hydrogen": [{"nearest_O_Å": 1.423, "next_O_Å": 2.43, "between_those_O_Å": 2.87, "nearest_O's_metals": "Ga at 1.88 Å (4 O), In at 2.22 Å (5 O), In at 2.28 Å (6 O)", "its_metals": "In at 1.97 Å (4 O)", "Bader_charge_e": 0.01}], "atoms_within_3.5_Å_of_the_moving_H_xyz": "H 0.00 0.00 0.00; O 1.36 -0.01 -0.42; In -1.04 0.28 1.65; O -0.72 -1.24 -1.96; Ga 2.11 -0.30 1.28; O 0.71 -0.60 2.50; In -1.50 -2.21 -0.27; Ga -1.38 0.43 -2.33; In 1.36 1.95 -1.47; O -0.76 2.09 -1.73; O -1.21 2.44 1.35; Mg -2.26 2.13 -0.29; In 1.73 -1.36 -2.22; O -2.02 -1.77 1.74; O 0.05 -3.31 0.75", "imaginary_wavenumber_cm⁻¹": 1219}, "end": {"hydrogen_is": "a hydroxyl", "hydrogen": [{"nearest_O_Å": 0.981, "next_O_Å": 2.08, "between_those_O_Å": 2.82, "nearest_O's_metals": "Ga at 1.93 Å (4 O), In at 2.32 Å (5 O), In at 2.38 Å (6 O)", "Bader_charge_e": 0.56}], "trapped_electrons": {"of_the_highest_filled_level": "In with 4 O has 23% (and gains 0.90 e), In with 5 O has 5% (and gains 0.18 e)", "closest_of_those_metals": "In–In at 3.01 Å, against 3.20 in the perfect film"}}, "end_over_the_start_eV": {"r²SCAN": 0.55, "HSE06": 0.54, "DD-PBE0": 0.62, "HISS": 0.79, "HSE06, relaxed": 0.54}, "barrier_eV": {"r²SCAN": 1.25, "HSE06": 1.38, "DD-PBE0": 1.48, "HISS": 1.66, "HSE06, relaxed": 1.38}, "barrier's_range_across_methods": {"eV": 0.42, "percent_of_their_mean": 29}, "zero-point_change_eV": -0.13, "rates": {"100 °C": {"prefactor_THz": 3900.0, "log10_of_the_rate_per_second": {"r²SCAN": -1.3, "HSE06": -3.1, "DD-PBE0": -4.4, "HISS": -6.9, "HSE06, relaxed": -3.1}, "range_in_decades": 5.6, "H's_rate_over_D's": 3.7}, "250 °C": {"prefactor_THz": 1000.0, "log10_of_the_rate_per_second": {"r²SCAN": 3.0, "HSE06": 1.7, "DD-PBE0": 0.8, "HISS": -1.0, "HSE06, relaxed": 1.7}, "range_in_decades": 4.0, "H's_rate_over_D's": 2.2}, "400 °C": {"prefactor_THz": 620.0, "log10_of_the_rate_per_second": {"r²SCAN": 5.5, "HSE06": 4.5, "DD-PBE0": 3.7, "HISS": 2.3, "HSE06, relaxed": 4.4}, "range_in_decades": 3.1, "H's_rate_over_D's": 1.8}}}, {"hop": "from H on metal to a hydroxyl", "saddles_on_the_way": 2, "H_moves_Å": [2.26], "film's_change": {"furthest_move": "Mg by 0.92 Å", "move_over_0.5_Å": "1 Mg and 2 O", "bonds_broken": "1 In–O and 2 Mg–O", "bonds_made": "1 Mg–O"}, "saddle": {"its_unstable_mode_moves_most": "H", "hydrogen": [{"nearest_O_Å": 1.326, "next_O_Å": 2.64, "between_those_O_Å": 2.82, "nearest_O's_metals": "Ga at 1.85 Å (4 O), In at 2.13 Å (5 O), In at 2.51 Å (6 O)", "its_metals": "In at 2.01 Å (4 O), In at 2.28 Å (5 O)", "Bader_charge_e": 0.07}], "atoms_within_3.5_Å_of_the_moving_H_xyz": "H 0.00 0.00 0.00; O 0.13 -0.67 -1.13; In -0.31 0.51 1.92; Ga -0.66 0.76 -2.00; In -0.86 -2.11 0.08; O 2.61 0.30 -0.21; O 0.01 2.37 -1.37; Mg -1.51 2.40 0.07; O -1.29 -1.64 2.09; O -2.39 1.14 -1.39; O 1.45 -0.40 2.68; O -0.43 2.71 1.69; In 2.15 2.15 -1.12; In 2.51 -1.09 -1.82; Ga 2.91 -0.04 1.56; O 0.79 -3.12 1.05", "imaginary_wavenumber_cm⁻¹": 1221}, "end": {"hydrogen_is": "a hydroxyl", "hydrogen": [{"nearest_O_Å": 1.027, "next_O_Å": 1.54, "between_those_O_Å": 2.53, "nearest_O's_metals": "Ga at 1.87 Å (4 O), In at 2.17 Å (5 O)", "Bader_charge_e": 0.62}], "trapped_electrons": {"of_the_highest_filled_level": "In with 4 O has 26% (and gains 0.91 e), Mg with 5 O has 4% (and gains 0.02 e)", "closest_of_those_metals": "In–Mg at 2.84 Å, against 2.96 in the perfect film"}}, "end_over_the_start_eV": {"r²SCAN": 0.76, "HSE06": 0.76, "DD-PBE0": 0.85, "HISS": 1.03, "HSE06, relaxed": 0.75}, "barrier_eV": {"r²SCAN": 1.44, "HSE06": 1.52, "DD-PBE0": 1.61, "HISS": 1.77, "HSE06, relaxed": 1.52}, "barrier's_range_across_methods": {"eV": 0.33, "percent_of_their_mean": 21}, "zero-point_change_eV": -0.14, "rates": {"100 °C": {"prefactor_THz": 21000.0, "log10_of_the_rate_per_second": {"r²SCAN": -3.1, "HSE06": -4.3, "DD-PBE0": -5.4, "HISS": -7.6, "HSE06, relaxed": -4.2}, "range_in_decades": 4.5, "H's_rate_over_D's": 3.6}, "250 °C": {"prefactor_THz": 5900.0, "log10_of_the_rate_per_second": {"r²SCAN": 1.9, "HSE06": 1.1, "DD-PBE0": 0.3, "HISS": -1.3, "HSE06, relaxed": 1.2}, "range_in_decades": 3.2, "H's_rate_over_D's": 2.1}, "400 °C": {"prefactor_THz": 3600.0, "log10_of_the_rate_per_second": {"r²SCAN": 4.8, "HSE06": 4.1, "DD-PBE0": 3.5, "HISS": 2.3, "HSE06, relaxed": 4.2}, "range_in_decades": 2.5, "H's_rate_over_D's": 1.8}}, "notes": ["Its prefactor is unusually large, as the modes are much softer at the saddle. The harmonic rate may be too high, or another of its saddles may limit it."]}, {"hop": "H moves among the metals", "saddles_on_the_way": 1, "H_moves_Å": [4.07], "film's_change": {"furthest_move": "In by 1.26 Å", "move_over_0.5_Å": "1 In and 2 O", "bonds_broken": "2 In–O", "bonds_made": "2 In–O"}, "saddle": {"its_unstable_mode_moves_most": "H", "hydrogen": [{"nearest_O_Å": 2.216, "its_metals": "In at 1.81 Å (4 O), Mg at 2.37 Å (5 O)", "Bader_charge_e": -0.44}], "atoms_within_3.5_Å_of_the_moving_H_xyz": "H 0.00 0.00 0.00; In 1.21 1.32 0.31; O -0.50 -2.08 -0.57; Mg 1.45 -1.87 0.19; O 2.46 -0.15 -0.38; O -0.49 1.83 1.63; Ga -1.74 0.44 1.87; O -2.77 -0.08 0.46; In 0.12 -1.77 -2.45; O 0.52 3.01 -0.75; In -2.54 -1.94 -0.54; O -1.36 -0.82 3.09", "imaginary_wavenumber_cm⁻¹": 368}, "end": {"hydrogen_is": "H on metal", "hydrogen": [{"nearest_O_Å": 2.475, "its_metals": "In at 1.80 Å (4 O), Mg at 2.04 Å (5 O), Mg at 2.05 Å (4 O)", "Bader_charge_e": -0.56}]}, "end_over_the_start_eV": {"r²SCAN": 0.6, "HSE06": 0.75, "DD-PBE0": 0.8, "HISS": 0.9, "HSE06, relaxed": 0.74}, "barrier_eV": {"r²SCAN": 1.79, "HSE06": 1.9, "DD-PBE0": 1.95, "HISS": 2.07, "HSE06, relaxed": 1.89}, "barrier's_range_across_methods": {"eV": 0.28, "percent_of_their_mean": 15}, "zero-point_change_eV": -0.08, "rates": {"100 °C": {"prefactor_THz": 300.0, "log10_of_the_rate_per_second": {"r²SCAN": -9.7, "HSE06": -11.2, "DD-PBE0": -11.8, "HISS": -13.5, "HSE06, relaxed": -11.0}, "range_in_decades": 3.8, "H's_rate_over_D's": 1.6}, "250 °C": {"prefactor_THz": 220.0, "log10_of_the_rate_per_second": {"r²SCAN": -2.9, "HSE06": -3.9, "DD-PBE0": -4.4, "HISS": -5.6, "HSE06, relaxed": -3.9}, "range_in_decades": 2.7, "H's_rate_over_D's": 1.5}, "400 °C": {"prefactor_THz": 190.0, "log10_of_the_rate_per_second": {"r²SCAN": 0.9, "HSE06": 0.1, "DD-PBE0": -0.3, "HISS": -1.2, "HSE06, relaxed": 0.1}, "range_in_decades": 2.1, "H's_rate_over_D's": 1.4}}}]}], "note_on_the_runs": "A run of rough relaxations has up to four, with the time of all and the steps of the longest.", "run_times": ["rough r²SCAN relaxations of a search, in our DFT code, 17 runs (154 atoms): 382 to 2,441 s each on 4 vCPUs (AMD EPYC, Intel Xeon).", "rough r²SCAN bands, with their saddles and descents, in our DFT code, 30 runs (154 atoms): 342 to 4,667 s each on 4 vCPUs (AMD EPYC, Intel Xeon).", "r²SCAN saddle search and single point, in our DFT code, 3 runs (154 atoms): 208 to 507 s each on 8 vCPUs (AMD EPYC, Intel Xeon).", "single points in HSE06, DD-PBE0, HISS, with the search for lower states, in our DFT code, 6 runs (154 atoms): 37 to 54 s each on one H100.", "HSE06 saddle search and single point, in our DFT code, 3 runs (154 atoms): 26 to 41 s each on one H100.", "r²SCAN relaxation and single point, in our DFT code, 3 runs (154 atoms): 141 to 443 s each on 8 vCPUs (AMD EPYC, Intel Xeon).", "HSE06 relaxation and single point, in our DFT code, 3 runs (154 atoms): 27 to 28 s each on one H100.", "the whole cell's rough r²SCAN force constants, by finite differences, in our DFT code, 4 runs (154 atoms): 166 to 179 s each on one H100."]}